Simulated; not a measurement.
{"formula": "Zr5AuBi3", "space_group": "P6_3/mcm", "property": "plasma frequency and Fermi velocity", "method": {"name": "r²SCAN", "program": "The DFT code and BoltzTraP2 26.3.1", "known_error": "In our tests on 28 metals, its plasma frequencies missed the measured ones by 13% in the median and were mostly too high, most of all in the magnets Fe and FeSn, at 1.7 and 2.6 times the measured."}, "notes": ["BoltzTraP2 interpolated the bands from 324 irreducible k-points. The sums over the Fermi surface are at 300 K, without spin–orbit coupling. The plasma frequency is Drude's, unscreened. All electrons are taken to have one mean free path λ, which isn't calculated. Correlations that make electrons heavier are left out."], "values": {"plasma_frequency_eV": 2.68, "rms_fermi_velocity_1e5_m_per_s": 3.99, "resistivity_times_mean_free_path_1e-16_ohm_m2": 29.2, "lowest_plasma_frequency_eV": 2.12, "highest_plasma_frequency_eV": 3.53, "resistivity_times_mean_free_path_along_best_axis_1e-16_ohm_m2": 18.0, "resistivity_times_mean_free_path_along_worst_axis_1e-16_ohm_m2": 42.4}, "structure": {"cell": {"a": 8.881, "c": 5.965}, "sites": [["Zr", "4d", "1/3", "2/3", 0], ["Zr", "6g", 0.2722, 0, 0.25], ["Au", "2b", 0, 0, 0], ["Bi", "6g", 0.6164, 0, 0.25]], "relaxed_in": "r²SCAN", "starting_structure": "a guess, made by putting other elements into another crystal's structure, and relaxing or resizing it with learned potentials"}, "ground_state": {"method": "r²SCAN", "program": "dft", "energy_above_hull_meV_per_atom": 0, "magnetic_order": "none"}, "notes_on_the_results": {"notes": ["The plasma frequency is 2.12 eV in the ab plane and 3.53 along c, with a root mean square of 2.68. On their own k-mesh, these sums have 0.39 states per eV and atom at the Fermi level.", "The resistivity times λ is 42.4 × 10⁻¹⁶ Ω m² in the ab plane and 18.0 along c, with a harmonic mean of 29.2."]}, "run_times": {"this_property": ["r²SCAN single point with band energies, 7 runs (18 atoms, 175 k-points): from 12 s (bands at 30 k-points) to 3.1 min (bands at 320 k-points) on 16 vCPUs, summing to 6.2 min.", "BoltzTraP2, band interpolation and Boltzmann transport, 4 runs (18 atoms, 10 bands): from 3 s (60 irreducible k-points) to 6 s (324 irreducible k-points) on 4 vCPUs (AMD EPYC), summing to 16 s.", "Together these used 1.7 vCPU-hours."]}}